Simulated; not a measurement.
{"formula": "Sr6TiIr2O12", "space_group": "C2/m", "property": "lattice thermal conductivity", "of": {"temperature_K": 300}, "method": {"name": "harmonic phonons by finite displacements in r²SCAN", "program": "Our DFT code for the forces and phonopy 4.13 for the interpolation, with our own scripts for the force constants and sums", "known_error": "In our tests of r²SCAN, 11 of 136 crystals with a measured structure had an imaginary mode, and in 7 crystals whose lowest mode was at 20i to 73i cm⁻¹, VASP's lay within 9 cm⁻¹ of it."}, "notes": ["Its magnetic state has less symmetry than its space group, as has any distortion that comes with it, which can split modes, and where it makes two kinds of one named point, the softer is listed.", "The electrons are smeared by 0.15 eV, which weakens any anomaly that comes from the Fermi surface.", "The k-points can move a metal's low modes far: in our tests a denser mesh raised one by half in one metal, and made a large imaginary one real in another.", "The spectrum is that of this magnetic state, and weak moments that the real metal lacks could hide an instability.", "Wavevectors q are in the reciprocal axes of the conventional cell.", "The values leave out spin–orbit coupling.", "The remaining notes are on the crystal's structure and ground state.", "Without a U, r²SCAN can turn an insulating oxide or halide with moments into a metal.", "The magnetic orders were compared without spin–orbit coupling, which is strong on Ir, and can change which is lowest.", "r²SCAN can give a metal moments that are too large, or that the real one lacks, and can choose the wrong order."], "caution": "Some of these results are doubtful; see the notes after them.", "structure": {"cell": {"a": 16.535, "b": 5.509, "c": 6.907, "beta": 113.51}, "sites": [["Sr", "4i", 0.1177, 0, 0.7069], ["Sr", "4i", 0.2154, 0, 0.2917], ["Sr", "4i", 0.4514, 0, 0.7074], ["Ti", "2a", 0, 0, 0], ["Ir", "4i", 0.3341, 0, 0.9997], ["O", "4e", 0.25, 0.25, 0], ["O", "4i", 0.0527, 0, 0.3171], ["O", "4i", 0.2806, 0, 0.6743], ["O", "4i", 0.3891, 0, 0.3246], ["O", "8j", 0.0822, 0.248, 0.0003]], "relaxed_in": "r²SCAN", "starting_structure": "a guess, made by putting other elements into another crystal's structure, and relaxing or resizing it with learned potentials"}, "values": {"conductivity_W_per_m_K": null}, "ground_state": {"method": "r²SCAN", "program": "our DFT code", "energy_above_hull_meV_per_atom": 0, "magnetic_order": "ferromagnetic"}, "notes_on_the_results": {"notes": ["No conductivity was calculated, since the Boltzmann equation needs every phonon to be real.", "The imaginary modes weren't calculated again with more k-points, although too few can make one where the bands are steep.", "There are imaginary modes at 8 of the 8 wavevectors that were calculated. The lowest calculated mode is 81i cm⁻¹ at q = (1/2, 1/2, 1/2). It has 95% of its kinetic energy on O. O moves furthest. So in r²SCAN the crystal would distort at 0 K, but that functional can invent such a mode in a magnetic metal. In our test it gave a stable ferromagnet (hcp Co) a mode of about 250i cm⁻¹ in two codes, where PBEsol has a real one at 266 cm⁻¹.", "The remaining notes are on the crystal's structure and ground state.", "A distortion to a lower symmetry strains the crystal by up to 0.8% and shifts atoms by up to 0.03 Å, which is averaged out in the structure that is given.", "The ground state's Fermi level lies about 0.5 eV below a gap of about 0.7 eV, with 2 holes between them for every 21 atoms.", "Spin–orbit coupling takes the ground state's density of states at the Fermi level from 0.12 to 0.00 per eV per atom.", "Spin–orbit coupling takes the ground state's largest spin moment from 0.44 to 0.26 μB."]}, "run_times": {"this_property": ["Our DFT code, r²SCAN single point, 307 runs (spin-polarised): from 58 s (21 atoms, 288 k-points) to 7.9 min (42 atoms, 144 k-points) on 16 vCPUs, summing to 15 h.", "phonopy, phonon spectrum and thermal properties from given force constants (21 atoms): 3 s on 4 vCPUs (AMD EPYC).", "phonopy, phonon density of states from given force constants (21 atoms): 3 s on 4 vCPUs (AMD EPYC).", "Together these used 235 vCPU-hours."]}}